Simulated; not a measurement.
{"property": "wetting of a surface by a metal: the energies of its first pseudomorphic layers", "metal": "Cu", "substrate": "Pd(111)", "series": ["Whole layers on Pd(111), by the metal", "Whole layers of Cu, by the substrate"], "slab": "The slab was cut from the bulk crystal, and its lowest 2 atoms are held. Its cell has 8 atoms.", "method": "Plane-wave PAW DFT, with a dipole correction, a 17×17 k-mesh and 0.15 eV of Gaussian smearing, from which the energies are extrapolated to none. r²SCAN+rVV10 (cutoff 450 eV) chose the structures. PBEsol (420 eV), rev-vdW-DF2 (420 eV) and RPBE (420 eV) relaxed those again wherever they give a value, with no wider search. Each of these has its own lattice constant. In the DFT code each final energy had a search for lower electronic states with collinear spins, which doesn't try every magnetic order. There is no spin–orbit, zero-point or thermal term, and no vibrations were calculated. The free atom is in each method's lowest state, which needn't be the real atom's.", "search": "Each layer has one atom in the face's smallest cell. It was relaxed from each deep hollow of the best stack so far. The stacks of two and three were also built whole on the clean slab, with each layer in either of its two deepest places, and relaxed. Each method then relaxed the best again from a shifted start with no symmetry, while the other places may be saddles. The buried layer began as the first, with its atom and the substrate's top one swapped. The face's smallest cell allows nothing with a longer period, such as a slightly denser or looser layer, a dislocation, a ripple, or an alloy or antiferromagnetic order within a layer, any of which could lie lower. The clean face is unreconstructed too, which favours wetting where the real one reconstructs.", "definitions": "A layer's energy is the best stack's with it less the best without it, for each atom, over the unstrained bulk metal. If the first is negative, a whole layer is lower than large islands on this bare surface, so the metal wets it in equilibrium. If it's positive, this pseudomorphic layer alone doesn't wet.", "known_errors": "This method missed our own mark against measurements. In r²SCAN+rVV10 the first layer's sign gave the observed growth in 29 of 35 pairs, and wrongly said 'wets' in 1 and 'does not wet' in 5, while guessing that metals alone are wetted gets 29. Most of the latter misses are cobalt's. Real growth needn't be in equilibrium, and no nitride or carbide was among those pairs. On twelve of their own faces, metals' layers, which should be zero, were within 0.04 eV of it (about 1% of their cohesive energies). The smallest cell can hold a layer that isn't stable. ", "doubts": ["Some of these results are doubtful; see the notes after them."], "layers'_energies_over_the_bulk_metal_eV": {"layer 1": {"r²SCAN+rVV10": 0.02, "PBEsol": -0.02, "rev-vdW-DF2": -0.06, "RPBE": -0.02}, "layer 2": {"r²SCAN+rVV10": 0.06, "PBEsol": 0.05, "rev-vdW-DF2": 0.04, "RPBE": 0.03}, "layer 3": {"r²SCAN+rVV10": 0.13, "PBEsol": 0.12, "rev-vdW-DF2": 0.11, "RPBE": 0.1}}, "agreement_on_the_sign": {"layer 1": "too close to tell, as a value is within 0.04 eV of zero", "layer 2": "too close to tell, as a value is within 0.04 eV of zero", "layer 3": "all 4 methods agree"}, "first_layer's_change_of_the_surface_energy_J_per_m2": {"r²SCAN+rVV10": 0.05, "PBEsol": -0.04, "rev-vdW-DF2": -0.14, "RPBE": -0.04}, "first_layer's_binding_against_free_atoms_eV": {"r²SCAN+rVV10": 4.11, "PBEsol": 4.09, "rev-vdW-DF2": 3.66, "RPBE": 3.05}, "first_layer_buried_under_the_substrate's_top_layer_over_lying_on_it_eV": {"r²SCAN+rVV10": -0.24, "PBEsol": -0.23, "rev-vdW-DF2": -0.19, "RPBE": -0.23}, "free_atom's_unpaired_electrons": {"r²SCAN+rVV10": 1.0, "PBEsol": 1.0, "rev-vdW-DF2": 1.0, "RPBE": 1.0}, "bulk_metal_cohesive_energy_eV": {"r²SCAN+rVV10": 4.14, "PBEsol": 4.08, "rev-vdW-DF2": 3.6, "RPBE": 3.04}, "in_r²SCAN+rVV10": {"surface_cell_ang": [[2.751, 0.0], [1.375, 2.382]], "bulk_metal": "fcc, with a = 3.561 Å", "principal_strains_of_the_layers_percent": {"against its own fcc (111)": [9.3, 9.3]}, "clean_slab": {"work_function_eV": 5.26}, "with 1 layer": {"neighbours_beneath_from_the_first_layer_up": ["3 Pd at 2.58 Å, and straight above Pd at a depth of 6.56 Å"], "top_layer's_other_places_over_this_one_eV": {"3 Pd at 2.58 Å, and straight above Pd at a depth of 4.31 Å": 0.02}, "bader_charges_from_the_first_layer_up_e": [0.1], "Hirshfeld_moments_from_the_first_layer_up_muB": [0.01], "top_layer's_d_band_centre_within_-10_to_8_eV_of_the_Fermi_level_eV": -1.87, "work_function_eV": 4.74, "atoms_ang": ["Pd 1.376 0.794 2.000", "Pd 2.751 1.588 4.246", "Pd 0.000 0.000 6.487", "Pd 1.376 0.794 8.736", "Pd 2.752 1.588 10.988", "Pd 0.002 -0.001 13.238", "Pd 1.378 0.793 15.493", "Pd 2.754 1.586 17.773", "Cu 4.130 2.381 19.800"]}, "with 2 layers": {"neighbours_beneath_from_the_first_layer_up": ["3 Pd at 2.60 Å, and straight above Pd at a depth of 6.58 Å", "3 Cu at 2.45 Å, and straight above Pd at a depth of 6.19 Å"], "top_layer's_other_places_over_this_one_eV": {"3 Cu at 2.45 Å, and straight above Pd at a depth of 3.93 Å": 0.02}, "bader_charges_from_the_first_layer_up_e": [0.15, -0.02], "Hirshfeld_moments_from_the_first_layer_up_muB": [0.0, 0.0], "top_layer's_d_band_centre_within_-10_to_8_eV_of_the_Fermi_level_eV": -2.29, "work_function_eV": 4.54, "atoms_ang": ["Pd 1.376 0.794 2.000", "Pd 2.751 1.588 4.246", "Pd -0.003 0.002 6.486", "Pd 1.370 0.799 8.736", "Pd 2.743 1.596 10.986", "Pd -0.010 0.009 13.236", "Pd 1.364 0.805 15.492", "Pd 2.738 1.600 17.766", "Cu 4.114 2.394 19.820", "Cu 5.490 3.188 21.683"]}, "with 3 layers": {"neighbours_beneath_from_the_first_layer_up": ["3 Pd at 2.59 Å, and straight above Pd at a depth of 6.58 Å", "3 Cu at 2.48 Å, and straight above Pd at a depth of 6.23 Å", "3 Cu at 2.46 Å, and straight above Pd at a depth of 5.83 Å"], "top_layer's_other_places_over_this_one_eV": {"1 Cu at 2.46 Å and 2 Cu at 2.47 Å, and straight above Cu at a depth of 3.80 Å": 0.02}, "bader_charges_from_the_first_layer_up_e": [0.12, 0.04, -0.03], "Hirshfeld_moments_from_the_first_layer_up_muB": [0.01, 0.0, 0.01], "top_layer's_d_band_centre_within_-10_to_8_eV_of_the_Fermi_level_eV": -2.35, "work_function_eV": 4.55, "atoms_ang": ["Pd 1.376 0.794 2.000", "Pd 2.751 1.588 4.246", "Pd -0.002 0.001 6.486", "Pd 1.372 0.796 8.736", "Pd 2.746 1.592 10.986", "Pd -0.005 0.004 13.235", "Pd 1.369 0.799 15.490", "Pd 2.744 1.593 17.767", "Cu 4.120 2.387 19.816", "Cu 5.495 3.181 21.722", "Cu 6.871 3.975 23.602"]}, "with the buried layer": {"top_atoms_ang": ["Pd 0.000 0.000 13.238", "Pd 1.376 0.794 15.510", "Cu 2.751 1.588 17.562", "Pd 4.126 2.382 19.605"]}}, "notes_on_the_results": {"doubts": ["The program questioned the state or energy of the stack of 1 in r²SCAN+rVV10 (unconfirmed_state), the stack of 1 in RPBE (unconfirmed_state), the stack of 2 in r²SCAN+rVV10 (unconfirmed_state), the stack of 2 in RPBE (unconfirmed_state) and the stack of 3 in RPBE (unconfirmed_state).", "The clean slab is magnetic in r²SCAN+rVV10 and RPBE, which may be an artefact, and the energies there include whatever of that magnetism the metal quenches."]}, "run_times": ["r²SCAN+rVV10 relaxation of a bulk metal in the DFT code, 2 runs (1 atoms): 8 to 9 s each on 8 vCPUs (AMD EPYC).", "r²SCAN+rVV10 relaxation of a clean slab (8 atoms): 162 s on 16 vCPUs (AMD EPYC).", "r²SCAN+rVV10 relaxation of whole layers, with the search for lower states, in the DFT code, 20 runs (9 to 11 atoms): 275 to 1,261 s each on 8 vCPUs (AMD EPYC, AMD EPYC 9755, Intel Xeon).", "r²SCAN+rVV10 relaxation of whole layers from a shifted start, with no symmetry, in the DFT code, 8 runs (9 to 11 atoms): 85 to 439 s each on 8 vCPUs (AMD EPYC, Intel Xeon).", "PBEsol relaxation of a bulk metal in the DFT code, 2 runs (1 atoms): 7 s each on 8 vCPUs (AMD EPYC).", "PBEsol relaxation of a clean slab (8 atoms): 14 s on 16 vCPUs (AMD EPYC).", "PBEsol relaxation of whole layers, with the search for lower states, in the DFT code, 4 runs (9 to 11 atoms): 135 to 205 s each on 8 vCPUs (AMD EPYC).", "PBEsol relaxation of whole layers from a shifted start, with no symmetry, in the DFT code, 4 runs (9 to 11 atoms): 28 to 87 s each on 8 vCPUs (AMD EPYC).", "rev-vdW-DF2 relaxation of a bulk metal in the DFT code, 2 runs (1 atoms): 8 to 9 s each on 8 vCPUs (AMD EPYC).", "rev-vdW-DF2 relaxation of a clean slab (8 atoms): 10 s on 16 vCPUs (AMD EPYC).", "rev-vdW-DF2 relaxation of whole layers, with the search for lower states, in the DFT code, 4 runs (9 to 11 atoms): 136 to 238 s each on 8 vCPUs (AMD EPYC).", "rev-vdW-DF2 relaxation of whole layers from a shifted start, with no symmetry, in the DFT code, 4 runs (9 to 11 atoms): 103 to 166 s each on 8 vCPUs (AMD EPYC).", "RPBE relaxation of a bulk metal in the DFT code, 2 runs (1 atoms): 6 to 12 s each on 8 vCPUs (AMD EPYC).", "RPBE relaxation of a clean slab (8 atoms): 8 s on 16 vCPUs (AMD EPYC).", "RPBE relaxation of whole layers, with the search for lower states, in the DFT code, 4 runs (9 to 11 atoms): 155 to 232 s each on 8 vCPUs (AMD EPYC).", "RPBE relaxation of whole layers from a shifted start, with no symmetry, in the DFT code, 4 runs (9 to 11 atoms): 64 to 79 s each on 8 vCPUs (AMD EPYC).", "r²SCAN+rVV10 single point of a clean slab, with the search for lower states, in the DFT code (8 atoms): 124 s on 16 vCPUs (AMD EPYC).", "r²SCAN+rVV10 states of a free atom in the DFT code (1 atoms): 31 s on 8 vCPUs (AMD EPYC).", "PBEsol single point of a clean slab, with the search for lower states, in the DFT code (8 atoms): 56 s on 16 vCPUs (AMD EPYC).", "PBEsol states of a free atom in the DFT code (1 atoms): 11 s on 8 vCPUs (AMD EPYC).", "rev-vdW-DF2 single point of a clean slab, with the search for lower states, in the DFT code (8 atoms): 54 s on 16 vCPUs (AMD EPYC).", "rev-vdW-DF2 states of a free atom in the DFT code (1 atoms): 23 s on 8 vCPUs (AMD EPYC).", "RPBE single point of a clean slab, with the search for lower states, in the DFT code (8 atoms): 65 s on 16 vCPUs (AMD EPYC).", "RPBE states of a free atom in the DFT code (1 atoms): 11 s on 8 vCPUs (AMD EPYC)."]}